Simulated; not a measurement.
{"formula": "K2GaI5", "space_group": "I4mm", "property": "band gap", "method": {"name": "HSE06, without phonons or spin–orbit coupling, but for the values that name the coupling", "program": "dft", "known_error": "In our tests on 31 oxides and halides of Zn, Cd, Ga, In, Ge, Sn or Sb, HSE06's gap was nearly always narrower than the measured one, by 0.55 eV on average."}, "notes": ["HSE06's band edges were sought on its k-mesh, at points where the ground state's bands lie at or near their edges, and where its own levels pointed to a narrower gap. So a place that symmetry doesn't fix is usually taken from those bands, and is only rough.", "The change that spin–orbit coupling makes to the gap is from HSE06 made self-consistent with it.", "Coordinates of k are in the reciprocal axes of the conventional cell."], "structure": {"cell": {"a": 8.545, "c": 9.414}, "sites": [["K", "4b", 0, 0.5, 0], ["Ga", "2a", 0, 0, 0.1971], ["I", "2a", 0, 0, 0.9257], ["I", "8c", 0.2221, 0.2221, 0.2569]], "relaxed_in": "r²SCAN+rVV10", "starting_structure": "a guess, made by putting other elements into a known structure and scaling its cell"}, "values": {"band_gap_eV": 2.08, "gap_type": "indirect", "valence_top_at": "near k = (0.33, 0, 0)", "conduction_bottom_at": "Γ", "least_direct_gap_eV": 2.31, "least_direct_gap_at": "near k = (0.08, 0, 0)", "band_gap_with_spin_orbit_eV": 1.93, "least_direct_gap_with_spin_orbit_eV": 2.03}, "ground_state": {"method": "r²SCAN+rVV10", "program": "dft", "energy_above_hull_meV_per_atom": 130, "band_gap_eV": 1.57, "band_gap_with_spin_orbit_eV": 1.44, "magnetic_order": "none"}, "notes_on_the_results": {"notes": ["At their nearest, the two edges' k-points lie 0.25 Å⁻¹ apart."]}, "run_times": {"this_property": ["HSE06 single point with band energies, 2 runs (8 atoms): 32 s (3×3×3 k-mesh, bands at 5 k-points) and 97 s (16 k-points, bands at 3 k-points) on 16 vCPUs (Intel Xeon).", "HSE06+SOC single point with band energies (8 atoms, 16 k-points, bands at 3 k-points): 3.2 min on 16 vCPUs (Intel Xeon).", "Together these used 85 vCPU-minutes."]}}